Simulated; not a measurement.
{"film": "amorphous In–Ga–Zn oxide (In:Ga:Zn = 5:1:6)", "defect": "one added F", "series": "Added F atoms in amorphous In–Ga–Zn oxide (In:Ga:Zn = 5:1:6), from site to site", "method": "Plane-wave PAW DFT in our DFT code, at the one k-point (¼, ¼, ¼) and at the film's own fixed lattice. r²SCAN found the structures, with the middle of a smooth cutoff at 330 eV in the searches and then at 540 eV. HSE06, DD-PBE0 and HISS are single points at those structures, at 510 eV. DD-PBE0 has 1/ε∞ = 0.256 of exact exchange, by the film's calculated ε∞, and HISS is a double range-separated hybrid. An even number of electrons was relaxed without spin, and then tested for a lower magnetic state in r²SCAN, but not in the hybrids. \"HSE06, relaxed\" is no single point, but has each structure converged again in HSE06. At each charge DFT relaxed starting structures about the site. Where a first round of those gave a form of the wanted sort, with an even number of electrons, a learned potential proposed more. The lowest form of that sort was taken, which needn't be the lowest in the cell. Where hops were searched, it then settled, step by step, into any lower minimum that it reaches with its charge kept, either over less than 0.2 eV or, if that minimum is no hop away, by a way no higher than its lowest hop. The film wasn't annealed about it. Only the ion F⁻ was searched, between the film's atoms or in the place of an O that it pushes out. The first starts lay within about 3.5 Å of the chosen O, and were followed wherever they relaxed to. A hop moves the defect by over 1.5 Å, or changes which anions are bonded to each other. It keeps its charge all the way, and in r²SCAN has a barrier back of at least 0.15 eV. Ways on which the charge leaves for a band weren't aimed at, and don't count. A move of under 2.5 Å counts only if the ion both loses a metal and gains one. Changing places with an O was hardly searched. A hop may only cross the void that it's in, and leaving that can take several times as much, so the lowest doesn't show how mobile it is. A hop's barrier is r²SCAN's highest saddle over the start, with no zero-point energy or correction for images. Where it has several, those within 0.1 eV of that one were tested too, and some lower ones, as where its prefactor is large. Its rate adds the waiting time over any of them that lengthens the wait by a quarter or more in some method. An untested one may still be the slowest. A rate is along that one way, and counts no time in any minimum but the start. A hop's end may fall further. A single hop may be undone, so these aren't the activation energies of diffusion. Climbing-image nudged elastic bands (NEBs) ran towards the likeliest neighbouring minima. A saddle was sought at each hump, and any that converged was relaxed down both sides, until saddles, or NEBs with no hump, joined the two ends, or a few rounds had run. The lowest hops found are given, with each sort of end in turn. Rates are from harmonic transition-state theory with quantum modes and no thermal expansion, times Skodje and Truhlar's tunnelling factor for a parabolic barrier. A prefactor is one saddle's rate divided by exp(−barrier/kT), so it includes the zero-point energy, which the barrier leaves out. Every method's rate has r²SCAN's prefactor, in which any other mode within 15 cm⁻¹ of zero counts as 15. The modes are the whole cell's, at the lower cutoff. Structures and charges are r²SCAN's. A way that was still unjoined after a few rounds of NEBs was dropped, unless those put it under every joined hop, in which case more were run. In, Ga and Zn count as bonded to O, F or N within 2.65, 2.35 and 2.5 Å, and to Cl within 0.35 more. Two anions are bonded within 2.1 Å, or 2.3 with Cl. A metal's count of O leaves out an added O₂. Its bond to O is broken or made if it passes that length by 0.15 Å on both sides.", "film's_making": "The film is modelled by 7 cubic, periodic and stoichiometric cells of 162 atoms, with no surface and no hydrogen of their own. A learned potential cooled each from a melt, at 10 K/ps from 1,900 to 700 K, at no pressure. 1 more of this film's cells was dropped for beginning to crystallise. r²SCAN relaxed the cells to zero pressure, though a cube keeps a shear stress of about 1 GPa, and aged them: it put a vacancy (neutral, and +2) or a proton at each O, or a hydride beside each metal atom, relaxed, undid that and relaxed again, and kept any form that was over 0.04 eV lower with no O–O or metal–metal bond. A wider search can still find lower ones. A sputtered or ALD film isn't made so, and its structure may differ.", "known_errors": "At 14 sites of seven such defects in two compositions, r²SCAN's search was repeated with about twice the starts and paths. Two, of F and Cl in an O's place, found lower starts and hadn't ended. Of the others' 14 lowest barriers, eight stayed within 0.05 eV, and six fell, by 3 to 23%, so a lower hop is often missed. Converged again in cells four times as large, in r²SCAN at the lower cutoff, 13 barriers moved by 0.06 eV (root mean square; 4% of their mean), and one of them by about 20%. Another, which moves 26 atoms, didn't converge there. At the same structures, 94 r²SCAN barriers, none of them O₂'s, differed in VASP by 0.05 eV (root mean square; 4% of their mean), and the oxide ion's by 9%. Against the RPA at the same structures, 131 barriers of F, Cl, N₂ and the oxide ion differed by 8% in r²SCAN, 4% in HSE06, 5% in DD-PBE0 and 14% in HISS (root mean squares, over their mean of 1.3 eV). These defects' prefactors weren't tested, and nor was the harmonic approximation.", "lab_check": "We know of no measured barrier or rate that is surely this defect's, so these values are unchecked.", "cell": {"atoms": "In30 Ga6 Zn36 O90", "side_Å": 12.73, "film's_density_g/cm³": 6.14}, "site": "cell 7, site 121, an O that was chosen at random, apart from its cell's others", "charges": [{"charge": "−1", "start": {"it_is": "a fluoride ion", "its_anions": [{"atom": "F", "its_metals_(and_how_many_O_each_has)": "Zn at 2.07 Å (3 O), Zn at 2.11 Å (4 O), In at 2.19 Å (4 O)", "Bader_charge_e": -0.8}]}, "search": "21 relaxations at neighbouring places, 27 NEBs and 21 saddles, some of which may be the same", "hops": [{"hop": "F moves to another place", "its_move_Å": 3.57, "its_metals": {"kept": "Zn", "lost": "InZn", "gained": "Zn2"}, "saddles_on_the_way": 2, "film's_change": {"furthest_move": "F by 3.57 Å", "move_over_0.5_Å": "1 F, 2 O, 2 Zn and 2 In", "bonds_broken": "2 In–O and 3 Zn–O", "bonds_made": "4 In–O and 1 Zn–O"}, "saddle": {"its_unstable_mode_moves_most": "F", "its_anions": [{"atom": "F", "its_metals_(and_how_many_O_each_has)": "Zn at 2.00 Å (3 O), Zn at 2.13 Å (3 O), Zn at 2.14 Å (4 O)", "Bader_charge_e": -0.8}], "atoms_within_3.5_Å_of_the_moving_F_xyz": "F 0.00 0.00 0.00; Zn 1.84 0.51 0.59; Zn -0.39 -1.49 1.47; Zn -1.97 0.84 0.01; O 1.36 -0.67 2.08; O -0.76 -2.45 -0.14; O -1.01 2.44 0.26; O 2.00 1.65 -0.99; O -2.36 -0.14 -1.62; In 0.27 2.77 -1.25; O -2.73 -0.41 1.41; Ga -2.10 -1.92 -1.30; Zn -0.03 2.90 1.90", "imaginary_wavenumber_cm⁻¹": 61}, "end": {"it_is": "a fluoride ion", "its_anions": [{"atom": "F", "its_metals_(and_how_many_O_each_has)": "Zn at 2.02 Å (3 O), Zn at 2.11 Å (4 O), Zn at 2.15 Å (3 O)", "Bader_charge_e": -0.81}]}, "end_over_the_start_eV": {"r²SCAN": 1.01, "HSE06": 1.05, "DD-PBE0": 1.05, "HISS": 1.08, "HSE06, relaxed": 1.03}, "barrier_eV": {"r²SCAN": 1.84, "HSE06": 1.83, "DD-PBE0": 1.84, "HISS": 1.93, "HSE06, relaxed": 1.82}, "barrier's_range_across_methods": {"eV": 0.11, "percent_of_their_mean": 6}, "repeats": [{"method": "Exact exchange with RPA correlation in our DFT code, on r²SCAN's orbitals, with a screening cutoff of 200 eV and at the same k-point and structures. The program warns of so coarse a mesh, but in one InGaZnO₄ cell a 2×2×2 one moved a level and two barriers of vacancies or H by under 0.01 eV (about 1% of a barrier).", "barrier_eV": 1.81}], "zero-point_change_eV": -0.03, "rates": {"100 °C": {"prefactor_THz": 1400.0, "log10_of_the_rate_per_second": {"r²SCAN": -9.6, "HSE06": -9.6, "DD-PBE0": -9.7, "HISS": -11.0, "HSE06, relaxed": -9.5}, "range_in_decades": 1.5}, "250 °C": {"prefactor_THz": 1500.0, "log10_of_the_rate_per_second": {"r²SCAN": -2.5, "HSE06": -2.5, "DD-PBE0": -2.5, "HISS": -3.5, "HSE06, relaxed": -2.4}, "range_in_decades": 1.1}, "400 °C": {"prefactor_THz": 1500.0, "log10_of_the_rate_per_second": {"r²SCAN": 1.4, "HSE06": 1.4, "DD-PBE0": 1.4, "HISS": 0.7, "HSE06, relaxed": 1.5}, "range_in_decades": 0.8}}, "notes": ["Its prefactor is unusually large, as the modes are much softer at the saddle. The harmonic rate may be too high, or another of its saddles may limit it."]}, {"hop": "F changes places with an O", "its_move_Å": 2.84, "its_metals": {"kept": "none", "lost": "InZn2", "gained": "InZn"}, "saddles_on_the_way": 2, "film's_change": {"furthest_move": "F by 2.84 Å", "move_over_0.5_Å": "1 F, 2 O and 1 Ga", "bonds_broken": "1 Ga–O and 1 Zn–O", "bonds_made": "1 In–O, 1 Ga–O and 3 Zn–O"}, "saddle": {"its_unstable_mode_moves_most": "F", "its_anions": [{"atom": "F", "its_metals_(and_how_many_O_each_has)": "Zn at 2.11 Å (4 O), In at 2.25 Å (5 O), Ga at 2.29 Å (4 O)", "Bader_charge_e": -0.82}], "atoms_within_3.5_Å_of_the_moving_F_xyz": "F 0.00 0.00 0.00; Zn -1.04 1.17 1.42; In 1.30 -0.95 -1.57; Ga -1.96 -1.12 -0.35; O -2.26 0.72 -0.30; O 2.23 -1.03 0.36; O -0.83 -1.99 -1.50; Zn 2.08 0.49 1.53; In -1.08 1.63 -1.93; O 0.68 1.89 1.89; O 0.94 2.35 -1.46; O 0.18 0.12 -3.04; O -2.30 -2.00 1.23; O -1.75 0.19 2.97", "imaginary_wavenumber_cm⁻¹": 109}, "end": {"it_is": "a fluoride ion", "its_anions": [{"atom": "F", "its_metals_(and_how_many_O_each_has)": "Zn at 1.99 Å (3 O), In at 2.25 Å (6 O)", "Bader_charge_e": -0.8}]}, "end_over_the_start_eV": {"r²SCAN": 0.56, "HSE06": 0.63, "DD-PBE0": 0.63, "HISS": 0.76, "HSE06, relaxed": 0.59}, "barrier_eV": {"r²SCAN": 1.87, "HSE06": 2.0, "DD-PBE0": 2.01, "HISS": 2.23, "HSE06, relaxed": 2.0}, "barrier's_range_across_methods": {"eV": 0.36, "percent_of_their_mean": 18}, "zero-point_change_eV": -0.04, "rates": {"100 °C": {"prefactor_THz": 27.0, "log10_of_the_rate_per_second": {"r²SCAN": -11.9, "HSE06": -13.6, "DD-PBE0": -13.7, "HISS": -16.7, "HSE06, relaxed": -13.6}, "range_in_decades": 4.8}, "250 °C": {"prefactor_THz": 23.0, "log10_of_the_rate_per_second": {"r²SCAN": -4.7, "HSE06": -5.9, "DD-PBE0": -6.0, "HISS": -8.1, "HSE06, relaxed": -5.9}, "range_in_decades": 3.5}, "400 °C": {"prefactor_THz": 22.0, "log10_of_the_rate_per_second": {"r²SCAN": -0.7, "HSE06": -1.7, "DD-PBE0": -1.7, "HISS": -3.4, "HSE06, relaxed": -1.7}, "range_in_decades": 2.7}}}], "barriers_of_the_other_hops_that_were_found,_in_r²SCAN_at_the_lower_cutoff_eV": [1.92, 2.01, 2.04, 2.25, 2.39, 2.48, 2.49]}], "note_on_the_runs": "A run of rough relaxations has up to four, with the time of all and the steps of the longest.", "run_times": ["rough r²SCAN relaxations of a search, in our DFT code, 6 runs (163 atoms): 208 to 751 s each on 4 vCPUs (AMD EPYC, Intel Xeon).", "rough r²SCAN bands, with their saddles and descents, in our DFT code, 27 runs (163 atoms): 272 to 4,578 s each on 4 vCPUs (AMD EPYC, Intel Xeon).", "r²SCAN saddle search and single point, in our DFT code, 2 runs (163 atoms): 364 to 634 s each on 8 vCPUs (Intel Xeon).", "single points in HSE06, DD-PBE0, HISS, with the search for lower states, in our DFT code, 4 runs (163 atoms): 39 to 71 s each on one H100.", "HSE06 saddle search and single point, in our DFT code, 2 runs (163 atoms): 35 to 36 s each on one H100.", "r²SCAN relaxation and single point, in our DFT code, 2 runs (163 atoms): 280 to 558 s each on 8 vCPUs (Intel Xeon).", "HSE06 relaxation and single point, in our DFT code, 2 runs (163 atoms): 25 to 28 s each on one H100.", "the whole cell's rough r²SCAN force constants, by finite differences, in our DFT code, 3 runs (163 atoms): 196 to 206 s each on one H100.", "single point with r²SCAN, then the RPA, in our DFT code, 2 runs (163 atoms): 88 to 94 s each on one H100."]}